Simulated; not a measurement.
{"formula": "SrIn4Se7", "space_group": "Pmn2_1", "property": "band gap", "method": {"name": "HSE06, without phonons or spin–orbit coupling, but for the values that name the coupling", "program": "dft", "known_error": "In our tests on 150 semiconductors to which it gave 1 to 4 eV, HSE06 missed the measured gap by 0.3 eV on average, and was up to about 1 eV too narrow in ionic ones."}, "notes": ["Coordinates of k are in the reciprocal axes of the conventional cell."], "structure": {"cell": {"a": 16.389, "b": 6.832, "c": 6.509}, "sites": [["Sr", "2a", 0, 0.0889, 0], ["In", "4b", 0.1202, 0.65, 0.2747], ["In", "4b", 0.2501, 0.1706, 0.2809], ["Se", "2a", 0, 0.854, 0.4141], ["Se", "4b", 0.1072, 0.2887, 0.3776], ["Se", "4b", 0.1082, 0.7083, 0.8816], ["Se", "4b", 0.2368, 0.2042, 0.8764]], "relaxed_in": "r²SCAN+rVV10", "starting_structure": "a guess, made by putting other elements into a known structure and scaling its cell"}, "values": {"band_gap_eV": 2.11, "gap_type": "indirect, but nearly direct", "valence_top_at": "zone-boundary point k = (0.5, 0, 0)", "conduction_bottom_at": "Γ", "least_direct_gap_eV": 2.13, "least_direct_gap_at": "Γ", "band_gap_with_spin_orbit_eV": 2.07}, "ground_state": {"method": "r²SCAN+rVV10", "program": "dft", "energy_above_hull_meV_per_atom": 67, "band_gap_eV": 1.66, "magnetic_order": "none"}, "notes_on_the_results": {"notes": ["At their nearest, the two edges' k-points lie 0.19 Å⁻¹ apart.", "The gap with spin–orbit coupling is HSE06's, less the 0.04 eV that the coupling takes from the gap in r²SCAN on this structure."]}, "run_times": {"this_property": ["HSE06 single point with band energies (24 atoms, 18 k-points, bands at 5 k-points): 58 s on 32 vCPUs (Intel Xeon).", "r²SCAN single point (24 atoms, 18 k-points): 50 s on 4 vCPUs (Intel Xeon).", "r²SCAN single point (24 atoms, 60 k-points): 18 s on 16 vCPUs (AMD EPYC).", "r²SCAN single point with band energies (24 atoms, 18 k-points, bands at 36 k-points): 19 s on 16 vCPUs (AMD EPYC).", "r²SCAN single point with band energies, 2 runs (24 atoms, 18 k-points): 61 s (bands at 8 k-points) and 2.1 min (bands at 7 k-points) on 4 vCPUs (Intel Xeon).", "r²SCAN+SOC single point with band energies (24 atoms, 18 k-points, with a search for the band edges over many further k-points): 8.6 min on 16 vCPUs (Intel Xeon).", "Together these used 3.2 vCPU-hours.", "Of these, the runs added for a study of the band edges with spin–orbit coupling (methods run: r²SCAN, r²SCAN+SOC) used 2.7 vCPU-hours.", "A calculation may also rest on runs that weren't added for it."]}}